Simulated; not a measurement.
{"material": "I4/mmm Ba₂SnO₄(001) on P4/nmm NdOCl(001)", "family": "junctions of semiconductors and insulators", "design": {"substrate": "NdOCl", "film": "Ba2SnO4", "fit": 1}, "method": "One abrupt interface between two stoichiometric slabs in vacuum, at 0 K, with the film strained to the substrate. Indices are on the axes of each space group's standard setting. Each crystal was relaxed beforehand in r²SCAN+rVV10 in VASP. The learned potential PET-MAD ranked its faces and endings, and with D3 chose the arrangement, and but for magnetic metals and some other magnets set the film's thinning and inner displacements and each slab's far face, which DFT holds as they are. r²SCAN+rVV10 in our DFT code (PAW, 480 eV, dipole correction) relaxed up to 6 Å on each side of the interface, and the same atoms of each slab alone, for up to three pairs of endings. The values are those of the pair with the highest work of separation less the cost of its two cuts, which is the potential's less what the bare slabs gain in DFT. Band edges are those of the unstrained bulk crystals in HSE06, plus any spin–orbit shift from r²SCAN in VASP, lined up by the atoms' potentials in each slab's middle, and followed to the interface along any field there.", "check_against_measurements": {"summary": "The valence offsets were compared with published measurements on 103 pairs, whatever face was measured, and the conduction offsets on 40, many of them derived from measured gaps. They were 0.91 and 0.93 eV off (root mean square). Half of the valence offsets were within 0.38 eV, but 19 missed by over 1 eV, and the worst by 3.9 eV. Sorted afterwards, those with a face that is said to be made neutral by a partly filled plane, or with a warning of a field, did no better than predicting no change, and those with a gap of over 6 eV were about 1.2 eV off. The work and the dipole are unchecked. About a fifth of the library was added after this comparison: most of its magnets, ordered alloys and semimetals, every crystal of over 24 atoms, and those with Pr, Nd or a noble gas.", "properties": {"valence offset": {"bar": "missed, with a mean error in a change of 0.92 eV, against a bar of 0.35 and 1.76 for predicting no change", "least_change_taken_as_resolved": "0.95 eV"}, "conduction offset": {"bar": "missed, with a mean error in a change of 0.70 eV, against a bar of 0.35 and 1.42 for predicting no change", "least_change_taken_as_resolved": "0.95 eV"}}}, "known_limit": "Our DFT code often warns that a k-mesh, which is shifted off Γ, lacks the crystal's symmetry. For 107 bulk crystals with that warning, the HSE06 gaps were within 0.1 eV of VASP's. Its effect on the slabs is untested.", "warnings": ["The 4f electrons of Nd are held in the core, as for a trivalent atom, by pslibrary's PAW files with an added f projector that was set by agreement with VASP.", "In real NdOCl, 4f levels can lie inside this gap, which may then be narrower by half an eV or more, and neither code has them.", "Nothing tests how far the two crystals would react in time, or whether this interface could be grown. Other faces, endings or oxygen contents can give very different values."], "substrate": {"formula": "NdOCl", "space_group": "P4/nmm", "lattice_lengths_A": [4.031, 4.031, 6.765], "face": "(001)", "cells_in_the_ending": 1, "outer_planes_before_relaxing": "Cl, Nd at 1.3 Å, O₂ at 2.5 Å", "on_the_relaxed_bare_face": "each element's outermost atom lies at a depth of 0.0 Å for Cl, 1.4 Å for Nd and 2.6 Å for O", "hse06_gap_eV": 5.94, "r2scan_rvv10_gap_without_spin_orbit_coupling_eV": 5.06, "spin_orbit_coupling_included": true, "bare_ionisation_energy_eV": 8.0, "bare_electron_affinity_eV": 2.06}, "film": {"formula": "Ba2SnO4", "space_group": "I4/mmm", "lattice_lengths_A": [4.144, 4.144, 13.277], "face": "(001)", "cells_in_the_ending": 1, "outer_planes_before_relaxing": "BaO, SnO₂ at 2.1 Å", "on_the_relaxed_bare_face": "each element's outermost atom lies at a depth of 0.0 Å for O, 0.1 Å for Ba and 2.1 Å for Sn", "note": "The lattice lengths are the unstrained crystal's, and the bare levels the strained film's.", "hse06_gap_eV": 4.42, "r2scan_rvv10_gap_without_spin_orbit_coupling_eV": 3.47, "spin_orbit_coupling_included": true, "bare_ionisation_energy_eV": 4.7, "bare_electron_affinity_eV": 0.28}, "fit": "1 cell of Ba₂SnO₄(001) on 1 of NdOCl(001), with [100] along [100], in 16.3 Å² and 39 atoms; the film is strained by −2.7% and −2.7% in the plane and +2.2% along its normal", "values": {"valence_offset_eV": 3.15, "conduction_offset_eV": 1.63, "work_of_separation_J_per_m2": 0.38, "shortest_distance_across_A": 3.27, "interface_dipole_eV": -0.15, "alignment": "staggered (type II), with the lower conduction edge in NdOCl and the higher valence edge in Ba₂SnO₄"}, "standard_errors": {}, "definitions": {"valence_offset_eV": "The film's valence edge less the substrate's.", "conduction_offset_eV": "The film's conduction edge less the substrate's.", "work_of_separation_J_per_m2": "The energy to part the interface into two relaxed slabs, with the film still strained.", "shortest_distance_across_A": "The shortest distance between an atom of the substrate and one of the film.", "interface_dipole_eV": "How far joining raises the film's levels against the substrate's, from where a common vacuum level puts them."}, "search": ["the learned potential PET-MAD, with D3's dispersion, relaxed 32 placings, and has a work of separation of 0.51 J/m² for this one", "NdOCl ends, before relaxing and in one cell of its face, in Cl, Nd at 1.3 Å, O₂ at 2.5 Å", "Ba₂SnO₄ ends, before relaxing and in one cell of its face, in BaO, SnO₂ at 2.1 Å", "the potential has no spin, and was given La in place of Nd"], "other_endings": [], "bonding": "shortest distance across 3.27 Å (Ba–Cl, the film's atom first); contacts within 1.17 times their covalent radii and 0.7 Å of both atoms' shortest: Ba–Cl 6.2 per nm² at 3.27 Å", "structure": {"cell_A": [[4.031, 0.0, 0.0], [0.0, 4.031, 0.0], [0.0, 0.0, 53.76]], "symbols": "Cl Nd O O Nd Cl Cl Nd O O Nd Cl Cl Nd O O Nd Cl O Ba Sn O O Ba O O Ba Sn O O Ba O O Ba Sn O O Ba O", "substrate_atoms": 18, "positions_from_the_learned_potential_A": [[2.02, 0.0, 6.98], [0.0, 2.02, 8.41], [0.0, 0.0, 9.66], [2.02, 2.02, 9.66], [2.02, 0.0, 10.9], [0.0, 2.02, 12.29], [2.02, 0.0, 14.02], [0.0, 2.02, 15.35], [0.0, 0.0, 16.54], [2.02, 2.02, 16.54], [2.02, 0.0, 17.72], [0.0, 2.02, 19.05], [2.02, 0.0, 20.79], [0.0, 2.01, 22.14], [0.01, 4.03, 23.4], [2.02, 2.01, 23.4], [2.02, 4.03, 24.63], [0.0, 2.01, 25.99], [2.0, 4.01, 46.78], [4.02, 2.0, 46.72], [2.01, 4.01, 44.71], [2.01, 2.0, 44.71], [4.02, 4.01, 44.71], [4.02, 2.0, 42.71], [2.01, 4.01, 42.61], [4.02, 1.99, 40.05], [2.01, 4.01, 39.95], [4.02, 1.99, 37.94], [4.02, 4.01, 37.94], [2.01, 1.99, 37.94], [2.01, 4.01, 35.93], [4.02, 1.99, 35.83], [2.01, 4.01, 33.28], [4.02, 2.0, 33.16], [2.01, 4.01, 31.17], [2.01, 2.0, 31.19], [4.02, 4.01, 31.19], [4.02, 1.99, 29.17], [2.01, 4.01, 29.09]], "relaxed_positions_A": [[2.02, 0.0, 6.98], [0.0, 2.02, 8.41], [0.0, 0.0, 9.66], [2.02, 2.02, 9.66], [2.02, 0.0, 10.9], [0.0, 2.02, 12.29], [2.02, 0.0, 14.02], [0.0, 2.02, 15.35], [0.0, 0.0, 16.54], [2.02, 2.02, 16.54], [2.02, 0.0, 17.72], [0.0, 2.02, 19.05], [2.02, 0.0, 20.79], [0.0, 2.01, 22.13], [0.0, 4.03, 23.32], [2.02, 2.01, 23.32], [2.02, 4.03, 24.51], [0.0, 2.01, 25.87], [2.0, 4.01, 46.74], [4.02, 2.0, 46.68], [2.01, 4.01, 44.67], [2.01, 2.0, 44.67], [4.02, 4.01, 44.67], [4.02, 2.0, 42.67], [2.01, 4.02, 42.57], [4.02, 2.0, 40.01], [2.01, 4.01, 39.91], [4.02, 2.0, 37.9], [4.02, 4.01, 37.9], [2.01, 2.0, 37.9], [2.01, 4.01, 35.89], [4.02, 2.0, 35.79], [2.01, 4.01, 33.23], [4.02, 2.0, 33.13], [2.01, 4.01, 31.12], [2.01, 2.0, 31.13], [4.02, 4.01, 31.13], [4.02, 2.0, 29.13], [2.01, 4.01, 29.04]], "largest_force_eV_per_A": 0.076}, "run_times": ["structure search with the learned potential PET-MAD and D3 (39 atoms): 81 s on 16 vCPUs (AMD EPYC).", "r²SCAN+rVV10 potentials and edges of a bulk crystal in our DFT code, 2 runs (6 to 7 atoms): 5 s each on 16 vCPUs (AMD EPYC).", "HSE06 band edges of a bulk crystal in our DFT code (6 atoms): 30 s on 16 vCPUs (Intel Xeon).", "HSE06 band edges of a bulk crystal in our DFT code (7 atoms): 8 s on 16 vCPUs (Intel Xeon).", "r²SCAN+rVV10 relaxation of a slab in our DFT code, 3 runs (18 to 39 atoms): 14 to 48 s each on 16 vCPUs (AMD EPYC, Intel Xeon).", "r²SCAN+rVV10 single point of a slab in our DFT code, 3 runs (18 to 39 atoms): 13 to 58 s each on 16 vCPUs (Intel Xeon)."]}